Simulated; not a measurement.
{"material": "amorphous Sb₂₁Ge₈Si₆Se₆₅", "family": "chalcogenide glasses", "design": {"Ge": 8, "As": 0, "Sb": 21, "Si": 6, "Ga": 0, "chalcogens": {"Se": 100}}, "nominal_atomic_percent": {"Sb": 21, "Ge": 8, "Si": 6, "Se": 65.0}, "method": "One small cell of this glass. Two learned potentials were used, both NEPs fitted to r²SCAN-D3. The second is the first, fitted further with 1,739 structures of Sb with S, Se or Te. The second quenched this cell from the melt, at the density of its own larger glasses. The first's quench, which is also among the runs, only gave the glass's own record its density. r²SCAN-D3 in the DFT code relaxed the atoms without spin, with the volume held, and HSE06 was run on the result. A gap lies between a cell's highest filled and lowest empty levels at Γ. The gap without tail states leaves about four orbitals per hundred atoms out of each band. The formation energy is from the elements' crystals, with no correction. The quench is many orders of magnitude faster than any real melt's, and the glass has no hydrogen or pores, so a deposited film may be denser or lighter. This composition may crystallise or unmix when it is really melted. The potentials' structures are approximate, which can leave the gaps a little too narrow, and the second's haven't been compared with measurements.", "check_against_measurements": "None of these values has been checked against measurements.", "atoms_in_the_cell": {"Ge": 6, "Sb": 16, "Se": 50, "Si": 5}, "shows_crystalline_order": false, "formation_energy_ev_per_atom": -0.224, "r2scan_gap_ev": null, "r2scan_gap_without_tail_states_ev": 1.913, "hse06_gap_ev": null, "hse06_gap_without_tail_states_ev": 2.419, "relaxation": {"converged": true, "largest_force_left_ev_per_angstrom": 0.037}, "structure_from_the_learned_potential": {"cubic_cell_side_angstrom": 13.433, "positions_angstrom": {"Ge": [[0.041, 3.734, 0.62], [4.928, 9.41, 7.407], [1.702, 0.668, 13.226], [5.675, 12.362, 7.624], [11.134, 6.362, 7.314], [4.021, 6.662, 9.29]], "Sb": [[6.818, 5.91, 7.784], [6.069, 5.712, 3.452], [12.945, 5.531, 9.932], [12.799, 2.453, 7.185], [4.692, 11.847, 2.445], [3.208, 7.345, 2.205], [6.898, 2.229, 11.152], [1.63, 2.364, 3.929], [7.562, 0.189, 3.654], [1.537, 8.424, 11.78], [0.061, 11.495, 6.703], [10.249, 0.142, 9.919], [10.318, 7.107, 1.306], [6.452, 2.068, 7.028], [10.326, 1.705, 1.762], [13.414, 9.446, 2.559]], "Se": [[7.773, 13.219, 6.827], [2.594, 6.098, 11.107], [10.383, 5.613, 9.403], [2.536, 0.785, 11.018], [10.853, 12.536, 2.079], [3.552, 5.497, 4.048], [8.065, 13.368, 11.332], [2.909, 8.443, 8.19], [6.098, 10.562, 9.106], [1.556, 11.875, 0.604], [4.296, 11.244, 6.022], [7.841, 1.211, 1.274], [6.236, 7.06, 10.044], [0.463, 7.667, 0.623], [11.926, 12.391, 11.528], [9.056, 8.376, 3.268], [12.587, 7.232, 3.792], [9.264, 4.682, 2.369], [10.559, 8.583, 6.687], [5.209, 12.485, 13.366], [5.014, 0.717, 3.613], [5.695, 8.081, 2.49], [13.176, 3.894, 3.005], [8.808, 3.681, 12.222], [11.207, 8.726, 11.467], [11.923, 5.019, 12.878], [4.708, 0.895, 8.522], [0.508, 13.337, 4.006], [10.711, 9.637, 0.157], [10.51, 1.783, 4.424], [0.032, 6.038, 7.373], [2.311, 9.258, 3.728], [10.076, 5.321, 5.456], [13.206, 9.849, 8.823], [8.008, 2.997, 8.899], [3.868, 9.193, 12.696], [6.322, 7.927, 6.168], [11.092, 11.741, 5.683], [3.185, 2.052, 1.036], [7.118, 11.172, 2.983], [5.794, 4.414, 1.155], [13.308, 0.107, 8.242], [1.758, 3.048, 6.433], [8.17, 6.993, 13.27], [4.4, 4.883, 7.768], [13.21, 2.99, 9.722], [2.654, 11.933, 10.552], [12.964, 1.558, 13.219], [9.749, 11.183, 8.982], [2.355, 4.093, 0.144]], "Si": [[10.521, 7.459, 4.709], [11.56, 10.608, 10.192], [3.315, 11.396, 12.67], [7.93, 4.845, 0.535], [11.667, 13.251, 4.086]]}}, "structure_relaxed_by_dft": {"cubic_cell_side_angstrom": 13.433, "positions_angstrom": {"Ge": [[13.204, 3.658, 0.712], [4.841, 9.89, 7.785], [1.141, 0.54, 12.772], [5.59, 12.859, 8.04], [11.377, 6.322, 7.378], [4.327, 6.892, 9.381]], "Sb": [[6.843, 6.603, 7.29], [6.042, 4.255, 3.22], [13.326, 5.654, 10.043], [13.148, 3.044, 7.27], [4.202, 11.921, 2.689], [4.073, 6.964, 2.293], [6.738, 2.424, 11.243], [1.491, 2.091, 3.544], [7.489, 12.955, 3.709], [1.966, 8.351, 11.967], [13.416, 12.176, 6.793], [9.639, 0.114, 9.946], [10.564, 7.103, 1.173], [6.369, 2.573, 7.24], [9.921, 1.694, 1.943], [0.747, 9.13, 2.678]], "Se": [[7.597, 0.202, 7.075], [3.252, 6.136, 11.334], [10.788, 5.342, 9.419], [1.086, 0.034, 10.437], [10.228, 12.322, 2.162], [3.471, 4.769, 3.561], [7.467, 13.366, 11.35], [2.987, 8.692, 8.628], [6.027, 11.039, 9.51], [1.278, 11.728, 0.188], [4.028, 11.77, 6.595], [7.414, 1.211, 1.75], [6.598, 7.414, 9.765], [1.115, 7.3, 0.813], [11.363, 12.352, 11.625], [9.653, 8.688, 3.234], [13.07, 7.223, 4.077], [9.198, 4.493, 2.381], [10.475, 8.452, 6.846], [4.818, 12.888, 0.248], [4.968, 0.597, 3.972], [6.452, 6.816, 3.464], [13.005, 3.783, 3.075], [8.97, 3.251, 12.336], [11.25, 8.643, 11.135], [11.827, 5.098, 12.926], [4.582, 1.457, 8.763], [0.268, 13.135, 3.563], [11.124, 9.431, 13.357], [10.417, 1.506, 4.549], [0.303, 6.409, 7.518], [3.023, 8.764, 3.888], [10.533, 5.352, 5.363], [13.281, 10.399, 8.79], [7.897, 3.404, 9.118], [4.147, 9.47, 12.814], [6.09, 8.785, 6.136], [11.343, 11.296, 5.477], [3.003, 1.839, 0.108], [6.459, 10.719, 2.816], [5.842, 4.394, 0.581], [12.037, 0.692, 7.738], [1.891, 2.315, 6.094], [8.435, 6.913, 13.177], [4.506, 5.36, 7.569], [0.778, 3.255, 9.64], [3.118, 12.26, 10.418], [12.513, 1.478, 13.397], [9.558, 11.183, 8.846], [1.899, 3.947, 13.205]], "Si": [[10.887, 7.578, 4.736], [11.429, 10.72, 10.045], [3.323, 11.569, 12.635], [8.099, 4.746, 0.4], [11.441, 12.977, 3.955]]}}, "notes_on_the_results": {"why_null": "Values of r2scan_gap_ev and hse06_gap_ev that aren't known to be sound are left out."}, "run_times": ["the first learned potential's quench at 0.5 K/ps in LAMMPS, 4 melts to a run, 4 runs (400 atoms): 7,289 to 7,373 s each on 4 vCPUs (AMD EPYC).", "the second learned potential's quench at 0.5 K/ps in LAMMPS, 16 melts to a run: 10,213 s on 16 vCPUs (AMD EPYC).", "the second learned potential's quench of small cells in LAMMPS, 6 cells to a run: 170 s on 8 vCPUs (AMD EPYC).", "r²SCAN-D3 relaxation of the atoms in the DFT code, 6 cells to a run: 665 s on 16 vCPUs (Intel Xeon).", "HSE06 single point, 6 cells to a run: 226 s on 16 vCPUs (Intel Xeon).", "r²SCAN-D3 single point, 6 cells to a run: 57 s on 16 vCPUs (AMD EPYC)."]}